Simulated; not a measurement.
{"series": "Adsorption of SiHMe3 on monoclinic HfO₂(-111)", "what_changes": "how the surface is ended", "about": "These values are gathered from the members' own records, and the series may have further members that aren't given here. A pair of members is compared in the methods that have both. The methods disagree on it if two put it in opposite orders, each by more than any stated margin, and it's otherwise too close to tell if one is within that margin. Signs are counted likewise. A percentage is null where the mean size is within the margin. Agreement between methods doesn't show that they're right.", "quantities": [{"quantity": "adsorption energy, in eV", "methods_and_checks": ["Plane-wave PAW DFT, with one adsorbate in a periodic slab's cell. A learned potential proposed the poses, r²SCAN+rVV10 relaxed the best, and the other functionals took its lowest structure, which they relaxed again on metals and left as it was elsewhere, so another form may be lower in them. Each value is for the lowest structure found in which the adsorbate stays whole, counted from the clean slab and the free adsorbate, and is negative for binding. A member that reacted in every start, or in effect in its lowest structure, is missing. Reactions weren't searched for and no barrier was calculated, so a member with no remark on a lower product may be only metastable too. Members can also differ in their cell, as each one's coverage shows, and unlike surfaces in their slab's thickness and in how fully they're ended."], "members": [{"member": "bare monoclinic HfO₂(-111)", "note": "0.8 per nm²; H bonded to the surface's Hf at 2.16 Å; its class is unchecked against measurements", "r²SCAN+rVV10": -0.92, "rev-vdW-DF2": -0.75, "RPBE-D3": -0.79, "HSE06-D3": -1.05, "ωB97M-V": -0.96}, {"member": "chlorinated monoclinic HfO₂(-111), with 2.3 terminal Cl and 6.9 bridging Cl per nm²", "note": "0.8 per nm²; no bond to the surface; its class is unchecked against measurements", "r²SCAN+rVV10": -0.39, "rev-vdW-DF2": -0.37, "RPBE-D3": -0.42, "HSE06-D3": -0.53, "ωB97M-V": -0.47}, {"member": "fluorinated monoclinic HfO₂(-111), with 18.3 F per nm²", "note": "0.8 per nm²; H bonded to the surface's Hf at 2.15 Å, with 1 Hf–F bond of the slab opened; counted from a metastable form of the clean slab; its class is unchecked against measurements", "r²SCAN+rVV10": -0.84, "rev-vdW-DF2": -0.69, "RPBE-D3": -0.66, "HSE06-D3": -0.98, "ωB97M-V": -0.84}, {"member": "hydroxylated monoclinic HfO₂(-111), with 2.3 terminal OH and 2.3 bridging OH per nm²", "note": "0.8 per nm²; H bonded to the surface's Hf at 2.17 Å; its class is unchecked against measurements", "r²SCAN+rVV10": -0.8, "rev-vdW-DF2": -0.66, "RPBE-D3": -0.72, "HSE06-D3": -0.93, "ωB97M-V": -0.83}, {"member": "hydroxylated monoclinic HfO₂(-111), with 2.3 terminal OH, 2.3 bridging OH and 2.3 H₂O per nm²", "note": "0.8 per nm²; H bonded to the surface's Hf at 2.26 Å; its class is unchecked against measurements", "r²SCAN+rVV10": -0.69, "rev-vdW-DF2": -0.56, "RPBE-D3": -0.63, "HSE06-D3": -0.8, "ωB97M-V": -0.7}], "agreement": {"margin": 0.05, "all methods": {"on_each_member's_sign": {"agree": 5, "disagree": 0}, "on_each_pair's_order": {"agree": 8, "disagree": 0, "too_close_to_tell": 2}}, "rev-vdW-DF2 against r²SCAN+rVV10": {"on_each_member's_sign": {"agree": 5, "disagree": 0}, "on_each_pair's_order": {"agree": 9, "disagree": 0, "too_close_to_tell": 1}, "mean_difference": 0.122, "mean_absolute_difference_as_percent_of_the_mean_size": 16.8, "mean_absolute_difference_in_changes_between_members_as_percent_of_their_mean_size": 26.4}, "RPBE-D3 against r²SCAN+rVV10": {"on_each_member's_sign": {"agree": 5, "disagree": 0}, "on_each_pair's_order": {"agree": 8, "disagree": 0, "too_close_to_tell": 2}, "mean_difference": 0.084, "mean_absolute_difference_as_percent_of_the_mean_size": 13.2, "mean_absolute_difference_in_changes_between_members_as_percent_of_their_mean_size": 40.5}, "HSE06-D3 against r²SCAN+rVV10": {"on_each_member's_sign": {"agree": 5, "disagree": 0}, "on_each_pair's_order": {"agree": 9, "disagree": 0, "too_close_to_tell": 1}, "mean_difference": -0.13, "mean_absolute_difference_as_percent_of_the_mean_size": 17.9, "mean_absolute_difference_in_changes_between_members_as_percent_of_their_mean_size": 5.8}, "ωB97M-V against r²SCAN+rVV10": {"on_each_member's_sign": {"agree": 5, "disagree": 0}, "on_each_pair's_order": {"agree": 9, "disagree": 0, "too_close_to_tell": 1}, "mean_difference": -0.032, "mean_absolute_difference_as_percent_of_the_mean_size": 4.4, "mean_absolute_difference_in_changes_between_members_as_percent_of_their_mean_size": 15.7}}}]}